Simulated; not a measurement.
{"series": "Thermal ALD from Rh(CH2CHCH2)(CO)2 and NH3", "what_changes": "the film or its face", "about": "These values are gathered from the members' own records, and the series may have further members that aren't given here. A pair of members is compared in the methods that have both. The methods disagree on it if two put it in opposite orders, each by more than any stated margin, and it's otherwise too close to tell if one is within that margin. Signs are counted likewise. A percentage is null where the mean size is within the margin. Agreement between methods doesn't show that they're right.", "quantities": [{"quantity": "the lowest temperature at which the film grows, limited or not, in K", "methods_and_checks": ["Our own mean-field simulations of thermal ALD on one face of the film, every 25 °C from 50 to 650 °C, with rate constants from plane-wave DFT: rev-vdW-DF2's structures and vibrations, and each functional's single points. Doses are 10 Pa of the precursor for 2 s and 100 Pa of each co-reactant for 10 s. optB88-vdW is close kin to rev-vdW-DF2, and RPBE has no dispersion, which can give a molecule a false barrier to landing. The model has only the film's own surface and buries free carbon only where a quantity says so, so it can miss the decomposition that ends a real window. It assumes that by-products never return, so that an uphill cycle can run, that a dose of Si or B limits itself, and that just one layer of a compound film can react in a cycle, and mixes freely. It also assumes that H and a co-reactant's own species don't crowd the precursor's, though in DFT's layers they do. Many windows rest on that, so a note gives rev-vdW-DF2's value with shared crowding where it differs. Each cycle has its own list of steps, whose choice can change a carbon-bearing precursor's growth hundreds of times, and decide whether there is any. A full layer can jam, since a step's products need their whole size in it, which can give a false lack of growth. Growth can be very sensitive to those sizes: making one residue 7% smaller cut one cycle's a hundredfold, and giving fragments that differ only in H their own sizes, in place of one, moved some onsets by over 200 K, in several functionals alike. Growth counts as the film's where it's near its composition, the precursor doesn't go on depositing with its residues, and no one foreign solid stays favoured, with over one atom a nm² of its foreign elements on the face, through all the doses (in unlimited growth, the precursor's) of the last cycle, or of most of the last ones where they swing. One usually is after some dose, so a real film may be impure. Growth doesn't count as self-limited where a longer dose of the precursor, or of a co-reactant with Al or Zn, was found to raise the deposit steeply, to several layers. All four functionals put every checked deposition from a halide, a carbonyl or RuO4 too far uphill, by about half of its enthalpy's mean size, so a lack of growth, or etching, may be false even where they agree. This model missed our pass mark against published processes (70% of each outcome right, and temperatures within 50 K, better than guessing their median and 75% in order). So did an earlier version, whose cases guided its changes. It ran at its own doses, on flat faces, and is fitted to no case, but wasn't built blind to any. Growth counted, self-limited or not, at any temperature that the paper tried, unless one foreign solid stayed favoured. The figures are rev-vdW-DF2's. Its new cases are too few for a pass. Of 6 processes that grew the metal, it grew it in 3, but all of those are just old cases with one more dose. In 6 that grew an oxide or a nitride, it grew no metal, but nothing else either. For 7 precursors, its temperatures of decomposition were a mean 219 K from the published ones (42% of the absolute temperature; +162 K with its sign), or 120 K (23%; +40 K) if their carbon can become graphite, against 85 K for guessing their median. Many of the published ones are only upper bounds, and one is disputed. On the old cases, which are no test of the changes, it grew the metal in 19 of the 24 that did (RPBE in 4, and rev-vdW-DF2 in 2 if every adsorbate crowds every other), and wrongly in 3 of the 11 that didn't. It was off by 78 K (16%; +58 K) in 18 lowest reported temperatures of growth, against 47 K for guessing, and by 267 K (50%; +255 K) in 8 of decomposition, or 126 K (24%; +37 K) with graphite, against 86 K. Temperatures outside 50 to 650 °C count as those ends, and without graphite 9 of the 15 precursors didn't decompose below 650 °C. Most of the processes that grew the metal burn the ligands of Ru, Rh or Ir, and none confirms the model's growth from a chloride, or of a silicide or an aluminide. The model also missed our pass mark on published processes for Co, Cu, Ni, Pt, W and four nitrides, with no silicide or aluminide among them. They were listed beforehand, but the model was then changed after runs on closely related cycles, and a few weren't calculated. In rev-vdW-DF2 it grew the metal in 13 of 15 that did (7 if every adsorbate crowds every other, and 4 in RPBE), though two of those were only a Cu precursor's own decomposition. The count stayed at 13 until more of nitrogen's steps were added, which made it 14, but that came after these results had been seen, so the gain is no test. It grew the metal in just 2 of 12 more that had been set aside as poorer tests. It grew a conducting nitride in 2 of 10 that did, and only from 450 °C. Of 28 that gave an oxide, another nitride or nothing, it wrongly grew the conductor in 11 (4 with that crowding), and nothing in 14. With O₂ or O₃ as the only co-reactant, all 12 processes of Co, Cu, Ni and W really gave oxides, but it gave the metal in 7. It was off by a mean 122 K (23% of the absolute temperature; +89 K with its sign) in 11 lowest reported temperatures of growth, most of all on the nitrides, against 79 K for guessing their median. In 11 temperatures of decomposition, many only bounds and none on Cu or Ni, it was off by 264 K (51%; +264 K), or 135 K (26%; +84 K) with graphite, against 66 K. Those figures count as 650 °C the 2 that didn't grow below that, and the 7 that didn't decompose (1 with graphite)."], "members": [{"member": "Rh(100)", "note": "With shared crowding, none. The cycles already deposit from 698 K in rev-vdW-DF2 (solid C), 698 K in r²SCAN+rVV10 (solid C), 698 K in optB88-vdW (solid C) and 823 K in RPBE (solid C), and only the favouring of that solid keeps this from counting. How much of it would form wasn't calculated. The precursor's carbon has no sink in the model's main runs, so any that stays shuts the face, and limits the growth by assumption. A lack of deposition by the precursor alone, or a window's upper end, is therefore no sign that it's stable. In the other limit, if its carbon can also become graphite with no barrier, which may be too easy, the precursor alone first goes on depositing at 175 °C in rev-vdW-DF2. Only bare C atoms and chains become graphite, so any other fragments can jam the face, and delay that by over 100 K. Near or below the simulated amounts of C* and N*, DFT's layers rebuild the face or react, so their saturation is unsure, and a real face may go on reacting.", "rev-vdW-DF2": 773.0, "r²SCAN+rVV10": 773.0, "optB88-vdW": 798.0, "RPBE": 848.0}, {"member": "Rh(111)", "note": "None up to 923 K in rev-vdW-DF2, r²SCAN+rVV10, optB88-vdW and RPBE. The cycles already deposit from 498 K in rev-vdW-DF2 (solid C), 498 K in r²SCAN+rVV10 (solid C), 473 K in optB88-vdW (solid C) and 473 K in RPBE (solid C), and only the favouring of that solid keeps this from counting. How much of it would form wasn't calculated. The precursor's carbon has no sink in the model's main runs, so any that stays shuts the face, and limits the growth by assumption. A lack of deposition by the precursor alone, or a window's upper end, is therefore no sign that it's stable. In the other limit, if its carbon can also become graphite with no barrier, which may be too easy, the precursor alone first goes on depositing at 200 °C in rev-vdW-DF2. Only bare C atoms and chains become graphite, so any other fragments can jam the face, and delay that by over 100 K."}, {"member": "Rh(211)", "note": "None up to 923 K in optB88-vdW. With shared crowding, none. The cycles already deposit from 373 K in rev-vdW-DF2 (solid C), 423 K in r²SCAN+rVV10 (solid C), 373 K in optB88-vdW (solid C) and 423 K in RPBE (solid C), and only the favouring of that solid keeps this from counting. How much of it would form wasn't calculated. At 375 °C rev-vdW-DF2 favours solid C after Rh(CH2CHCH2)(CO)2, by 1.14 eV an atom. The model keeps such atoms on top, for another dose to remove, so a real film may be less pure, or that solid. In the model all sites are alike, and each fragment and top has the best place that was found, so on this face every site can act as the step's edge, and the terraces have no paths of their own. As the precursor lands, a ligand already lets go of much of its hold on the metal, so its binding includes that, and its first barriers aren't those of the whole molecule. Whether a search finds such a form is partly chance, and can make similar precursors' binding differ by over 2 eV. The precursor's carbon has no sink in the model's main runs, so any that stays shuts the face, and limits the growth by assumption. A lack of deposition by the precursor alone, or a window's upper end, is therefore no sign that it's stable. In the other limit, if its carbon can also become graphite with no barrier, which may be too easy, the precursor alone first goes on depositing at 200 °C in rev-vdW-DF2. Only bare C atoms and chains become graphite, so any other fragments can jam the face, and delay that by over 100 K.", "rev-vdW-DF2": 623.0, "r²SCAN+rVV10": 673.0, "RPBE": 623.0}], "agreement": {"margin": 25.0, "all methods but RPBE": {"on_each_member's_sign": {"agree": 2, "disagree": 0}, "on_each_pair's_order": {"agree": 1, "disagree": 0}}, "all methods": {"on_each_member's_sign": {"agree": 2, "disagree": 0}, "on_each_pair's_order": {"agree": 1, "disagree": 0}}, "r²SCAN+rVV10 against rev-vdW-DF2": {"on_each_member's_sign": {"agree": 2, "disagree": 0}, "on_each_pair's_order": {"agree": 1, "disagree": 0}, "mean_difference": 25.0, "mean_absolute_difference_as_percent_of_the_mean_size": 3.6, "mean_absolute_difference_in_changes_between_members_as_percent_of_their_mean_size": 33.3}, "RPBE against rev-vdW-DF2": {"on_each_member's_sign": {"agree": 2, "disagree": 0}, "on_each_pair's_order": {"agree": 1, "disagree": 0}, "mean_difference": 37.5, "mean_absolute_difference_as_percent_of_the_mean_size": 5.4, "mean_absolute_difference_in_changes_between_members_as_percent_of_their_mean_size": 50.0}}}, {"quantity": "the lowest temperature at which the precursor by itself goes on depositing its metal, or a carbide, nitride, oxide or phosphide of it, in K", "methods_and_checks": ["Our own mean-field simulations of thermal ALD on one face of the film, every 25 °C from 50 to 650 °C, with rate constants from plane-wave DFT: rev-vdW-DF2's structures and vibrations, and each functional's single points. Doses are 10 Pa of the precursor for 2 s and 100 Pa of each co-reactant for 10 s. optB88-vdW is close kin to rev-vdW-DF2, and RPBE has no dispersion, which can give a molecule a false barrier to landing. The model has only the film's own surface and buries free carbon only where a quantity says so, so it can miss the decomposition that ends a real window. It assumes that by-products never return, so that an uphill cycle can run, that a dose of Si or B limits itself, and that just one layer of a compound film can react in a cycle, and mixes freely. It also assumes that H and a co-reactant's own species don't crowd the precursor's, though in DFT's layers they do. Many windows rest on that, so a note gives rev-vdW-DF2's value with shared crowding where it differs. Each cycle has its own list of steps, whose choice can change a carbon-bearing precursor's growth hundreds of times, and decide whether there is any. A full layer can jam, since a step's products need their whole size in it, which can give a false lack of growth. Growth can be very sensitive to those sizes: making one residue 7% smaller cut one cycle's a hundredfold, and giving fragments that differ only in H their own sizes, in place of one, moved some onsets by over 200 K, in several functionals alike. Growth counts as the film's where it's near its composition, the precursor doesn't go on depositing with its residues, and no one foreign solid stays favoured, with over one atom a nm² of its foreign elements on the face, through all the doses (in unlimited growth, the precursor's) of the last cycle, or of most of the last ones where they swing. One usually is after some dose, so a real film may be impure. Growth doesn't count as self-limited where a longer dose of the precursor, or of a co-reactant with Al or Zn, was found to raise the deposit steeply, to several layers. All four functionals put every checked deposition from a halide, a carbonyl or RuO4 too far uphill, by about half of its enthalpy's mean size, so a lack of growth, or etching, may be false even where they agree. This model missed our pass mark against published processes (70% of each outcome right, and temperatures within 50 K, better than guessing their median and 75% in order). So did an earlier version, whose cases guided its changes. It ran at its own doses, on flat faces, and is fitted to no case, but wasn't built blind to any. Growth counted, self-limited or not, at any temperature that the paper tried, unless one foreign solid stayed favoured. The figures are rev-vdW-DF2's. Its new cases are too few for a pass. Of 6 processes that grew the metal, it grew it in 3, but all of those are just old cases with one more dose. In 6 that grew an oxide or a nitride, it grew no metal, but nothing else either. For 7 precursors, its temperatures of decomposition were a mean 219 K from the published ones (42% of the absolute temperature; +162 K with its sign), or 120 K (23%; +40 K) if their carbon can become graphite, against 85 K for guessing their median. Many of the published ones are only upper bounds, and one is disputed. On the old cases, which are no test of the changes, it grew the metal in 19 of the 24 that did (RPBE in 4, and rev-vdW-DF2 in 2 if every adsorbate crowds every other), and wrongly in 3 of the 11 that didn't. It was off by 78 K (16%; +58 K) in 18 lowest reported temperatures of growth, against 47 K for guessing, and by 267 K (50%; +255 K) in 8 of decomposition, or 126 K (24%; +37 K) with graphite, against 86 K. Temperatures outside 50 to 650 °C count as those ends, and without graphite 9 of the 15 precursors didn't decompose below 650 °C. Most of the processes that grew the metal burn the ligands of Ru, Rh or Ir, and none confirms the model's growth from a chloride, or of a silicide or an aluminide. The model also missed our pass mark on published processes for Co, Cu, Ni, Pt, W and four nitrides, with no silicide or aluminide among them. They were listed beforehand, but the model was then changed after runs on closely related cycles, and a few weren't calculated. In rev-vdW-DF2 it grew the metal in 13 of 15 that did (7 if every adsorbate crowds every other, and 4 in RPBE), though two of those were only a Cu precursor's own decomposition. The count stayed at 13 until more of nitrogen's steps were added, which made it 14, but that came after these results had been seen, so the gain is no test. It grew the metal in just 2 of 12 more that had been set aside as poorer tests. It grew a conducting nitride in 2 of 10 that did, and only from 450 °C. Of 28 that gave an oxide, another nitride or nothing, it wrongly grew the conductor in 11 (4 with that crowding), and nothing in 14. With O₂ or O₃ as the only co-reactant, all 12 processes of Co, Cu, Ni and W really gave oxides, but it gave the metal in 7. It was off by a mean 122 K (23% of the absolute temperature; +89 K with its sign) in 11 lowest reported temperatures of growth, most of all on the nitrides, against 79 K for guessing their median. In 11 temperatures of decomposition, many only bounds and none on Cu or Ni, it was off by 264 K (51%; +264 K), or 135 K (26%; +84 K) with graphite, against 66 K. Those figures count as 650 °C the 2 that didn't grow below that, and the 7 that didn't decompose (1 with graphite)."], "members": [{"member": "Rh(100)", "note": "No temperature can be given in rev-vdW-DF2, r²SCAN+rVV10, optB88-vdW and RPBE. The precursor's carbon has no sink in the model's main runs, so any that stays shuts the face, and limits the growth by assumption. A lack of deposition by the precursor alone, or a window's upper end, is therefore no sign that it's stable. In the other limit, if its carbon can also become graphite with no barrier, which may be too easy, the precursor alone first goes on depositing at 175 °C in rev-vdW-DF2. Only bare C atoms and chains become graphite, so any other fragments can jam the face, and delay that by over 100 K. Near or below the simulated amounts of C*, DFT's layers rebuild the face or react, so their saturation is unsure, and a real face may go on reacting."}, {"member": "Rh(111)", "note": "With shared crowding, 473 K. The precursor's carbon has no sink in the model's main runs, so any that stays shuts the face, and limits the growth by assumption. A lack of deposition by the precursor alone, or a window's upper end, is therefore no sign that it's stable. In the other limit, if its carbon can also become graphite with no barrier, which may be too easy, the precursor alone first goes on depositing at 200 °C in rev-vdW-DF2. Only bare C atoms and chains become graphite, so any other fragments can jam the face, and delay that by over 100 K.", "rev-vdW-DF2": 498.0, "r²SCAN+rVV10": 498.0, "optB88-vdW": 473.0, "RPBE": 473.0}, {"member": "Rh(211)", "note": "With shared crowding, 523 K. In the model all sites are alike, and each fragment and top has the best place that was found, so on this face every site can act as the step's edge, and the terraces have no paths of their own. As the precursor lands, a ligand already lets go of much of its hold on the metal, so its binding includes that, and its first barriers aren't those of the whole molecule. Whether a search finds such a form is partly chance, and can make similar precursors' binding differ by over 2 eV. The precursor's carbon has no sink in the model's main runs, so any that stays shuts the face, and limits the growth by assumption. A lack of deposition by the precursor alone, or a window's upper end, is therefore no sign that it's stable. In the other limit, if its carbon can also become graphite with no barrier, which may be too easy, the precursor alone first goes on depositing at 200 °C in rev-vdW-DF2. Only bare C atoms and chains become graphite, so any other fragments can jam the face, and delay that by over 100 K.", "rev-vdW-DF2": 723.0, "r²SCAN+rVV10": 748.0, "optB88-vdW": 548.0, "RPBE": 723.0}], "agreement": {"margin": 25.0, "all methods but RPBE": {"on_each_member's_sign": {"agree": 2, "disagree": 0}, "on_each_pair's_order": {"agree": 1, "disagree": 0}}, "all methods": {"on_each_member's_sign": {"agree": 2, "disagree": 0}, "on_each_pair's_order": {"agree": 1, "disagree": 0}}, "r²SCAN+rVV10 against rev-vdW-DF2": {"on_each_member's_sign": {"agree": 2, "disagree": 0}, "on_each_pair's_order": {"agree": 1, "disagree": 0}, "mean_difference": 12.5, "mean_absolute_difference_as_percent_of_the_mean_size": 2.0, "mean_absolute_difference_in_changes_between_members_as_percent_of_their_mean_size": 11.1}, "optB88-vdW against rev-vdW-DF2": {"on_each_member's_sign": {"agree": 2, "disagree": 0}, "on_each_pair's_order": {"agree": 1, "disagree": 0}, "mean_difference": -100.0, "mean_absolute_difference_as_percent_of_the_mean_size": 16.4, "mean_absolute_difference_in_changes_between_members_as_percent_of_their_mean_size": 66.7}, "RPBE against rev-vdW-DF2": {"on_each_member's_sign": {"agree": 2, "disagree": 0}, "on_each_pair's_order": {"agree": 1, "disagree": 0}, "mean_difference": -12.5, "mean_absolute_difference_as_percent_of_the_mean_size": 2.0, "mean_absolute_difference_in_changes_between_members_as_percent_of_their_mean_size": 11.1}}}, {"quantity": "the lowest temperature at which one dose of the precursor by itself leaves a C atom a nm² in broken ligands, in K", "methods_and_checks": ["Our own mean-field simulations of thermal ALD on one face of the film, every 25 °C from 50 to 650 °C, with rate constants from plane-wave DFT: rev-vdW-DF2's structures and vibrations, and each functional's single points. Doses are 10 Pa of the precursor for 2 s and 100 Pa of each co-reactant for 10 s. optB88-vdW is close kin to rev-vdW-DF2, and RPBE has no dispersion, which can give a molecule a false barrier to landing. The model has only the film's own surface and buries free carbon only where a quantity says so, so it can miss the decomposition that ends a real window. It assumes that by-products never return, so that an uphill cycle can run, that a dose of Si or B limits itself, and that just one layer of a compound film can react in a cycle, and mixes freely. It also assumes that H and a co-reactant's own species don't crowd the precursor's, though in DFT's layers they do. Many windows rest on that, so a note gives rev-vdW-DF2's value with shared crowding where it differs. Each cycle has its own list of steps, whose choice can change a carbon-bearing precursor's growth hundreds of times, and decide whether there is any. A full layer can jam, since a step's products need their whole size in it, which can give a false lack of growth. Growth can be very sensitive to those sizes: making one residue 7% smaller cut one cycle's a hundredfold, and giving fragments that differ only in H their own sizes, in place of one, moved some onsets by over 200 K, in several functionals alike. Growth counts as the film's where it's near its composition, the precursor doesn't go on depositing with its residues, and no one foreign solid stays favoured, with over one atom a nm² of its foreign elements on the face, through all the doses (in unlimited growth, the precursor's) of the last cycle, or of most of the last ones where they swing. One usually is after some dose, so a real film may be impure. Growth doesn't count as self-limited where a longer dose of the precursor, or of a co-reactant with Al or Zn, was found to raise the deposit steeply, to several layers. All four functionals put every checked deposition from a halide, a carbonyl or RuO4 too far uphill, by about half of its enthalpy's mean size, so a lack of growth, or etching, may be false even where they agree. This model missed our pass mark against published processes (70% of each outcome right, and temperatures within 50 K, better than guessing their median and 75% in order). So did an earlier version, whose cases guided its changes. It ran at its own doses, on flat faces, and is fitted to no case, but wasn't built blind to any. Growth counted, self-limited or not, at any temperature that the paper tried, unless one foreign solid stayed favoured. The figures are rev-vdW-DF2's. Its new cases are too few for a pass. Of 6 processes that grew the metal, it grew it in 3, but all of those are just old cases with one more dose. In 6 that grew an oxide or a nitride, it grew no metal, but nothing else either. For 7 precursors, its temperatures of decomposition were a mean 219 K from the published ones (42% of the absolute temperature; +162 K with its sign), or 120 K (23%; +40 K) if their carbon can become graphite, against 85 K for guessing their median. Many of the published ones are only upper bounds, and one is disputed. On the old cases, which are no test of the changes, it grew the metal in 19 of the 24 that did (RPBE in 4, and rev-vdW-DF2 in 2 if every adsorbate crowds every other), and wrongly in 3 of the 11 that didn't. It was off by 78 K (16%; +58 K) in 18 lowest reported temperatures of growth, against 47 K for guessing, and by 267 K (50%; +255 K) in 8 of decomposition, or 126 K (24%; +37 K) with graphite, against 86 K. Temperatures outside 50 to 650 °C count as those ends, and without graphite 9 of the 15 precursors didn't decompose below 650 °C. Most of the processes that grew the metal burn the ligands of Ru, Rh or Ir, and none confirms the model's growth from a chloride, or of a silicide or an aluminide. The model also missed our pass mark on published processes for Co, Cu, Ni, Pt, W and four nitrides, with no silicide or aluminide among them. They were listed beforehand, but the model was then changed after runs on closely related cycles, and a few weren't calculated. In rev-vdW-DF2 it grew the metal in 13 of 15 that did (7 if every adsorbate crowds every other, and 4 in RPBE), though two of those were only a Cu precursor's own decomposition. The count stayed at 13 until more of nitrogen's steps were added, which made it 14, but that came after these results had been seen, so the gain is no test. It grew the metal in just 2 of 12 more that had been set aside as poorer tests. It grew a conducting nitride in 2 of 10 that did, and only from 450 °C. Of 28 that gave an oxide, another nitride or nothing, it wrongly grew the conductor in 11 (4 with that crowding), and nothing in 14. With O₂ or O₃ as the only co-reactant, all 12 processes of Co, Cu, Ni and W really gave oxides, but it gave the metal in 7. It was off by a mean 122 K (23% of the absolute temperature; +89 K with its sign) in 11 lowest reported temperatures of growth, most of all on the nitrides, against 79 K for guessing their median. In 11 temperatures of decomposition, many only bounds and none on Cu or Ni, it was off by 264 K (51%; +264 K), or 135 K (26%; +84 K) with graphite, against 66 K. Those figures count as 650 °C the 2 that didn't grow below that, and the 7 that didn't decompose (1 with graphite)."], "members": [{"member": "Rh(100)", "note": "Perhaps lower in rev-vdW-DF2, r²SCAN+rVV10, optB88-vdW and RPBE. The precursor's carbon has no sink in the model's main runs, so any that stays shuts the face, and limits the growth by assumption. A lack of deposition by the precursor alone, or a window's upper end, is therefore no sign that it's stable. In the other limit, if its carbon can also become graphite with no barrier, which may be too easy, the precursor alone first goes on depositing at 175 °C in rev-vdW-DF2. Only bare C atoms and chains become graphite, so any other fragments can jam the face, and delay that by over 100 K. Near or below the simulated amounts of C*, DFT's layers rebuild the face or react, so their saturation is unsure, and a real face may go on reacting.", "rev-vdW-DF2": 323.0, "r²SCAN+rVV10": 323.0, "optB88-vdW": 323.0, "RPBE": 323.0}, {"member": "Rh(111)", "note": "Perhaps lower in rev-vdW-DF2, r²SCAN+rVV10, optB88-vdW and RPBE. The precursor's carbon has no sink in the model's main runs, so any that stays shuts the face, and limits the growth by assumption. A lack of deposition by the precursor alone, or a window's upper end, is therefore no sign that it's stable. In the other limit, if its carbon can also become graphite with no barrier, which may be too easy, the precursor alone first goes on depositing at 200 °C in rev-vdW-DF2. Only bare C atoms and chains become graphite, so any other fragments can jam the face, and delay that by over 100 K.", "rev-vdW-DF2": 323.0, "r²SCAN+rVV10": 323.0, "optB88-vdW": 323.0, "RPBE": 323.0}, {"member": "Rh(211)", "note": "Perhaps lower in rev-vdW-DF2, r²SCAN+rVV10, optB88-vdW and RPBE. In the model all sites are alike, and each fragment and top has the best place that was found, so on this face every site can act as the step's edge, and the terraces have no paths of their own. As the precursor lands, a ligand already lets go of much of its hold on the metal, so its binding includes that, and its first barriers aren't those of the whole molecule. Whether a search finds such a form is partly chance, and can make similar precursors' binding differ by over 2 eV. The precursor's carbon has no sink in the model's main runs, so any that stays shuts the face, and limits the growth by assumption. A lack of deposition by the precursor alone, or a window's upper end, is therefore no sign that it's stable. In the other limit, if its carbon can also become graphite with no barrier, which may be too easy, the precursor alone first goes on depositing at 200 °C in rev-vdW-DF2. Only bare C atoms and chains become graphite, so any other fragments can jam the face, and delay that by over 100 K.", "rev-vdW-DF2": 323.0, "r²SCAN+rVV10": 323.0, "optB88-vdW": 323.0, "RPBE": 323.0}], "agreement": {"margin": 25.0, "all methods but RPBE": {"on_each_member's_sign": {"agree": 3, "disagree": 0}, "on_each_pair's_order": {"agree": 0, "disagree": 0, "too_close_to_tell": 3}}, "all methods": {"on_each_member's_sign": {"agree": 3, "disagree": 0}, "on_each_pair's_order": {"agree": 0, "disagree": 0, "too_close_to_tell": 3}}, "r²SCAN+rVV10 against rev-vdW-DF2": {"on_each_member's_sign": {"agree": 3, "disagree": 0}, "on_each_pair's_order": {"agree": 0, "disagree": 0, "too_close_to_tell": 3}, "mean_difference": 0.0, "mean_absolute_difference_as_percent_of_the_mean_size": 0.0, "mean_absolute_difference_in_changes_between_members_as_percent_of_their_mean_size": null}, "optB88-vdW against rev-vdW-DF2": {"on_each_member's_sign": {"agree": 3, "disagree": 0}, "on_each_pair's_order": {"agree": 0, "disagree": 0, "too_close_to_tell": 3}, "mean_difference": 0.0, "mean_absolute_difference_as_percent_of_the_mean_size": 0.0, "mean_absolute_difference_in_changes_between_members_as_percent_of_their_mean_size": null}, "RPBE against rev-vdW-DF2": {"on_each_member's_sign": {"agree": 3, "disagree": 0}, "on_each_pair's_order": {"agree": 0, "disagree": 0, "too_close_to_tell": 3}, "mean_difference": 0.0, "mean_absolute_difference_as_percent_of_the_mean_size": 0.0, "mean_absolute_difference_in_changes_between_members_as_percent_of_their_mean_size": null}}}, {"quantity": "the lowest temperature at which the precursor by itself goes on depositing if its carbon can also become graphite with no barrier, in K", "methods_and_checks": ["Our own mean-field simulations of thermal ALD on one face of the film, every 25 °C from 50 to 650 °C, with rate constants from plane-wave DFT: rev-vdW-DF2's structures and vibrations, and each functional's single points. Doses are 10 Pa of the precursor for 2 s and 100 Pa of each co-reactant for 10 s. optB88-vdW is close kin to rev-vdW-DF2, and RPBE has no dispersion, which can give a molecule a false barrier to landing. The model has only the film's own surface and buries free carbon only where a quantity says so, so it can miss the decomposition that ends a real window. It assumes that by-products never return, so that an uphill cycle can run, that a dose of Si or B limits itself, and that just one layer of a compound film can react in a cycle, and mixes freely. It also assumes that H and a co-reactant's own species don't crowd the precursor's, though in DFT's layers they do. Many windows rest on that, so a note gives rev-vdW-DF2's value with shared crowding where it differs. Each cycle has its own list of steps, whose choice can change a carbon-bearing precursor's growth hundreds of times, and decide whether there is any. A full layer can jam, since a step's products need their whole size in it, which can give a false lack of growth. Growth can be very sensitive to those sizes: making one residue 7% smaller cut one cycle's a hundredfold, and giving fragments that differ only in H their own sizes, in place of one, moved some onsets by over 200 K, in several functionals alike. Growth counts as the film's where it's near its composition, the precursor doesn't go on depositing with its residues, and no one foreign solid stays favoured, with over one atom a nm² of its foreign elements on the face, through all the doses (in unlimited growth, the precursor's) of the last cycle, or of most of the last ones where they swing. One usually is after some dose, so a real film may be impure. Growth doesn't count as self-limited where a longer dose of the precursor, or of a co-reactant with Al or Zn, was found to raise the deposit steeply, to several layers. All four functionals put every checked deposition from a halide, a carbonyl or RuO4 too far uphill, by about half of its enthalpy's mean size, so a lack of growth, or etching, may be false even where they agree. This model missed our pass mark against published processes (70% of each outcome right, and temperatures within 50 K, better than guessing their median and 75% in order). So did an earlier version, whose cases guided its changes. It ran at its own doses, on flat faces, and is fitted to no case, but wasn't built blind to any. Growth counted, self-limited or not, at any temperature that the paper tried, unless one foreign solid stayed favoured. The figures are rev-vdW-DF2's. Its new cases are too few for a pass. Of 6 processes that grew the metal, it grew it in 3, but all of those are just old cases with one more dose. In 6 that grew an oxide or a nitride, it grew no metal, but nothing else either. For 7 precursors, its temperatures of decomposition were a mean 219 K from the published ones (42% of the absolute temperature; +162 K with its sign), or 120 K (23%; +40 K) if their carbon can become graphite, against 85 K for guessing their median. Many of the published ones are only upper bounds, and one is disputed. On the old cases, which are no test of the changes, it grew the metal in 19 of the 24 that did (RPBE in 4, and rev-vdW-DF2 in 2 if every adsorbate crowds every other), and wrongly in 3 of the 11 that didn't. It was off by 78 K (16%; +58 K) in 18 lowest reported temperatures of growth, against 47 K for guessing, and by 267 K (50%; +255 K) in 8 of decomposition, or 126 K (24%; +37 K) with graphite, against 86 K. Temperatures outside 50 to 650 °C count as those ends, and without graphite 9 of the 15 precursors didn't decompose below 650 °C. Most of the processes that grew the metal burn the ligands of Ru, Rh or Ir, and none confirms the model's growth from a chloride, or of a silicide or an aluminide. The model also missed our pass mark on published processes for Co, Cu, Ni, Pt, W and four nitrides, with no silicide or aluminide among them. They were listed beforehand, but the model was then changed after runs on closely related cycles, and a few weren't calculated. In rev-vdW-DF2 it grew the metal in 13 of 15 that did (7 if every adsorbate crowds every other, and 4 in RPBE), though two of those were only a Cu precursor's own decomposition. The count stayed at 13 until more of nitrogen's steps were added, which made it 14, but that came after these results had been seen, so the gain is no test. It grew the metal in just 2 of 12 more that had been set aside as poorer tests. It grew a conducting nitride in 2 of 10 that did, and only from 450 °C. Of 28 that gave an oxide, another nitride or nothing, it wrongly grew the conductor in 11 (4 with that crowding), and nothing in 14. With O₂ or O₃ as the only co-reactant, all 12 processes of Co, Cu, Ni and W really gave oxides, but it gave the metal in 7. It was off by a mean 122 K (23% of the absolute temperature; +89 K with its sign) in 11 lowest reported temperatures of growth, most of all on the nitrides, against 79 K for guessing their median. In 11 temperatures of decomposition, many only bounds and none on Cu or Ni, it was off by 264 K (51%; +264 K), or 135 K (26%; +84 K) with graphite, against 66 K. Those figures count as 650 °C the 2 that didn't grow below that, and the 7 that didn't decompose (1 with graphite)."], "members": [{"member": "Rh(100)", "note": "With shared crowding, 498 K. The precursor's carbon has no sink in the model's main runs, so any that stays shuts the face, and limits the growth by assumption. A lack of deposition by the precursor alone, or a window's upper end, is therefore no sign that it's stable. In the other limit, if its carbon can also become graphite with no barrier, which may be too easy, the precursor alone first goes on depositing at 175 °C in rev-vdW-DF2. Only bare C atoms and chains become graphite, so any other fragments can jam the face, and delay that by over 100 K. Near or below the simulated amounts of C*, DFT's layers rebuild the face or react, so their saturation is unsure, and a real face may go on reacting.", "rev-vdW-DF2": 448.0, "r²SCAN+rVV10": 448.0, "optB88-vdW": 448.0, "RPBE": 473.0}, {"member": "Rh(111)", "note": "The precursor's carbon has no sink in the model's main runs, so any that stays shuts the face, and limits the growth by assumption. A lack of deposition by the precursor alone, or a window's upper end, is therefore no sign that it's stable. In the other limit, if its carbon can also become graphite with no barrier, which may be too easy, the precursor alone first goes on depositing at 200 °C in rev-vdW-DF2. Only bare C atoms and chains become graphite, so any other fragments can jam the face, and delay that by over 100 K.", "rev-vdW-DF2": 473.0, "r²SCAN+rVV10": 498.0, "optB88-vdW": 448.0, "RPBE": 448.0}, {"member": "Rh(211)", "note": "In the model all sites are alike, and each fragment and top has the best place that was found, so on this face every site can act as the step's edge, and the terraces have no paths of their own. As the precursor lands, a ligand already lets go of much of its hold on the metal, so its binding includes that, and its first barriers aren't those of the whole molecule. Whether a search finds such a form is partly chance, and can make similar precursors' binding differ by over 2 eV. The precursor's carbon has no sink in the model's main runs, so any that stays shuts the face, and limits the growth by assumption. A lack of deposition by the precursor alone, or a window's upper end, is therefore no sign that it's stable. In the other limit, if its carbon can also become graphite with no barrier, which may be too easy, the precursor alone first goes on depositing at 200 °C in rev-vdW-DF2. Only bare C atoms and chains become graphite, so any other fragments can jam the face, and delay that by over 100 K.", "rev-vdW-DF2": 473.0, "r²SCAN+rVV10": 473.0, "optB88-vdW": 498.0, "RPBE": 448.0}], "agreement": {"margin": 25.0, "all methods but RPBE": {"on_each_member's_sign": {"agree": 3, "disagree": 0}, "on_each_pair's_order": {"agree": 0, "disagree": 0, "too_close_to_tell": 3}}, "all methods": {"on_each_member's_sign": {"agree": 3, "disagree": 0}, "on_each_pair's_order": {"agree": 0, "disagree": 0, "too_close_to_tell": 3}}, "r²SCAN+rVV10 against rev-vdW-DF2": {"on_each_member's_sign": {"agree": 3, "disagree": 0}, "on_each_pair's_order": {"agree": 0, "disagree": 0, "too_close_to_tell": 3}, "mean_difference": 8.33, "mean_absolute_difference_as_percent_of_the_mean_size": 1.8, "mean_absolute_difference_in_changes_between_members_as_percent_of_their_mean_size": null}, "optB88-vdW against rev-vdW-DF2": {"on_each_member's_sign": {"agree": 3, "disagree": 0}, "on_each_pair's_order": {"agree": 0, "disagree": 0, "too_close_to_tell": 3}, "mean_difference": 0.0, "mean_absolute_difference_as_percent_of_the_mean_size": 3.6, "mean_absolute_difference_in_changes_between_members_as_percent_of_their_mean_size": null}, "RPBE against rev-vdW-DF2": {"on_each_member's_sign": {"agree": 3, "disagree": 0}, "on_each_pair's_order": {"agree": 0, "disagree": 0, "too_close_to_tell": 3}, "mean_difference": -8.33, "mean_absolute_difference_as_percent_of_the_mean_size": 5.4, "mean_absolute_difference_in_changes_between_members_as_percent_of_their_mean_size": null}}}, {"quantity": "the width of the film's window of self-limited growth up to 400 °C, in K (25 for each temperature in it)", "methods_and_checks": ["Our own mean-field simulations of thermal ALD on one face of the film, every 25 °C from 50 to 650 °C, with rate constants from plane-wave DFT: rev-vdW-DF2's structures and vibrations, and each functional's single points. Doses are 10 Pa of the precursor for 2 s and 100 Pa of each co-reactant for 10 s. optB88-vdW is close kin to rev-vdW-DF2, and RPBE has no dispersion, which can give a molecule a false barrier to landing. The model has only the film's own surface and buries free carbon only where a quantity says so, so it can miss the decomposition that ends a real window. It assumes that by-products never return, so that an uphill cycle can run, that a dose of Si or B limits itself, and that just one layer of a compound film can react in a cycle, and mixes freely. It also assumes that H and a co-reactant's own species don't crowd the precursor's, though in DFT's layers they do. Many windows rest on that, so a note gives rev-vdW-DF2's value with shared crowding where it differs. Each cycle has its own list of steps, whose choice can change a carbon-bearing precursor's growth hundreds of times, and decide whether there is any. A full layer can jam, since a step's products need their whole size in it, which can give a false lack of growth. Growth can be very sensitive to those sizes: making one residue 7% smaller cut one cycle's a hundredfold, and giving fragments that differ only in H their own sizes, in place of one, moved some onsets by over 200 K, in several functionals alike. Growth counts as the film's where it's near its composition, the precursor doesn't go on depositing with its residues, and no one foreign solid stays favoured, with over one atom a nm² of its foreign elements on the face, through all the doses (in unlimited growth, the precursor's) of the last cycle, or of most of the last ones where they swing. One usually is after some dose, so a real film may be impure. Growth doesn't count as self-limited where a longer dose of the precursor, or of a co-reactant with Al or Zn, was found to raise the deposit steeply, to several layers. All four functionals put every checked deposition from a halide, a carbonyl or RuO4 too far uphill, by about half of its enthalpy's mean size, so a lack of growth, or etching, may be false even where they agree. This model missed our pass mark against published processes (70% of each outcome right, and temperatures within 50 K, better than guessing their median and 75% in order). So did an earlier version, whose cases guided its changes. It ran at its own doses, on flat faces, and is fitted to no case, but wasn't built blind to any. Growth counted, self-limited or not, at any temperature that the paper tried, unless one foreign solid stayed favoured. The figures are rev-vdW-DF2's. Its new cases are too few for a pass. Of 6 processes that grew the metal, it grew it in 3, but all of those are just old cases with one more dose. In 6 that grew an oxide or a nitride, it grew no metal, but nothing else either. For 7 precursors, its temperatures of decomposition were a mean 219 K from the published ones (42% of the absolute temperature; +162 K with its sign), or 120 K (23%; +40 K) if their carbon can become graphite, against 85 K for guessing their median. Many of the published ones are only upper bounds, and one is disputed. On the old cases, which are no test of the changes, it grew the metal in 19 of the 24 that did (RPBE in 4, and rev-vdW-DF2 in 2 if every adsorbate crowds every other), and wrongly in 3 of the 11 that didn't. It was off by 78 K (16%; +58 K) in 18 lowest reported temperatures of growth, against 47 K for guessing, and by 267 K (50%; +255 K) in 8 of decomposition, or 126 K (24%; +37 K) with graphite, against 86 K. Temperatures outside 50 to 650 °C count as those ends, and without graphite 9 of the 15 precursors didn't decompose below 650 °C. Most of the processes that grew the metal burn the ligands of Ru, Rh or Ir, and none confirms the model's growth from a chloride, or of a silicide or an aluminide. The model also missed our pass mark on published processes for Co, Cu, Ni, Pt, W and four nitrides, with no silicide or aluminide among them. They were listed beforehand, but the model was then changed after runs on closely related cycles, and a few weren't calculated. In rev-vdW-DF2 it grew the metal in 13 of 15 that did (7 if every adsorbate crowds every other, and 4 in RPBE), though two of those were only a Cu precursor's own decomposition. The count stayed at 13 until more of nitrogen's steps were added, which made it 14, but that came after these results had been seen, so the gain is no test. It grew the metal in just 2 of 12 more that had been set aside as poorer tests. It grew a conducting nitride in 2 of 10 that did, and only from 450 °C. Of 28 that gave an oxide, another nitride or nothing, it wrongly grew the conductor in 11 (4 with that crowding), and nothing in 14. With O₂ or O₃ as the only co-reactant, all 12 processes of Co, Cu, Ni and W really gave oxides, but it gave the metal in 7. It was off by a mean 122 K (23% of the absolute temperature; +89 K with its sign) in 11 lowest reported temperatures of growth, most of all on the nitrides, against 79 K for guessing their median. In 11 temperatures of decomposition, many only bounds and none on Cu or Ni, it was off by 264 K (51%; +264 K), or 135 K (26%; +84 K) with graphite, against 66 K. Those figures count as 650 °C the 2 that didn't grow below that, and the 7 that didn't decompose (1 with graphite)."], "members": [{"member": "Rh(100)", "note": "The precursor's carbon has no sink in the model's main runs, so any that stays shuts the face, and limits the growth by assumption. A lack of deposition by the precursor alone, or a window's upper end, is therefore no sign that it's stable. In the other limit, if its carbon can also become graphite with no barrier, which may be too easy, the precursor alone first goes on depositing at 175 °C in rev-vdW-DF2. Only bare C atoms and chains become graphite, so any other fragments can jam the face, and delay that by over 100 K. Near or below the simulated amounts of C* and N*, DFT's layers rebuild the face or react, so their saturation is unsure, and a real face may go on reacting.", "rev-vdW-DF2": 0.0, "r²SCAN+rVV10": 0.0, "optB88-vdW": 0.0, "RPBE": 0.0}, {"member": "Rh(111)", "note": "The precursor's carbon has no sink in the model's main runs, so any that stays shuts the face, and limits the growth by assumption. A lack of deposition by the precursor alone, or a window's upper end, is therefore no sign that it's stable. In the other limit, if its carbon can also become graphite with no barrier, which may be too easy, the precursor alone first goes on depositing at 200 °C in rev-vdW-DF2. Only bare C atoms and chains become graphite, so any other fragments can jam the face, and delay that by over 100 K.", "rev-vdW-DF2": 0.0, "r²SCAN+rVV10": 0.0, "optB88-vdW": 0.0, "RPBE": 0.0}, {"member": "Rh(211)", "note": "With shared crowding, 0 K. The precursor's own deposition leaves 0 K of rev-vdW-DF2's window if its carbon can also become graphite with no barrier. At 375 °C rev-vdW-DF2 favours solid C after Rh(CH2CHCH2)(CO)2, by 1.14 eV an atom. The model keeps such atoms on top, for another dose to remove, so a real film may be less pure, or that solid. In the model all sites are alike, and each fragment and top has the best place that was found, so on this face every site can act as the step's edge, and the terraces have no paths of their own. As the precursor lands, a ligand already lets go of much of its hold on the metal, so its binding includes that, and its first barriers aren't those of the whole molecule. Whether a search finds such a form is partly chance, and can make similar precursors' binding differ by over 2 eV. The precursor's carbon has no sink in the model's main runs, so any that stays shuts the face, and limits the growth by assumption. A lack of deposition by the precursor alone, or a window's upper end, is therefore no sign that it's stable. In the other limit, if its carbon can also become graphite with no barrier, which may be too easy, the precursor alone first goes on depositing at 200 °C in rev-vdW-DF2. Only bare C atoms and chains become graphite, so any other fragments can jam the face, and delay that by over 100 K.", "rev-vdW-DF2": 75.0, "r²SCAN+rVV10": 25.0, "optB88-vdW": 0.0, "RPBE": 75.0}], "agreement": {"margin": 25.0, "all methods but RPBE": {"on_each_member's_sign": {"agree": 0, "disagree": 0, "too_close_to_tell": 3}, "on_each_pair's_order": {"agree": 0, "disagree": 0, "too_close_to_tell": 3}}, "all methods": {"on_each_member's_sign": {"agree": 0, "disagree": 0, "too_close_to_tell": 3}, "on_each_pair's_order": {"agree": 0, "disagree": 0, "too_close_to_tell": 3}}, "r²SCAN+rVV10 against rev-vdW-DF2": {"on_each_member's_sign": {"agree": 0, "disagree": 0, "too_close_to_tell": 3}, "on_each_pair's_order": {"agree": 0, "disagree": 0, "too_close_to_tell": 3}, "mean_difference": -16.7, "mean_absolute_difference_as_percent_of_the_mean_size": null, "mean_absolute_difference_in_changes_between_members_as_percent_of_their_mean_size": 66.7}, "optB88-vdW against rev-vdW-DF2": {"on_each_member's_sign": {"agree": 0, "disagree": 0, "too_close_to_tell": 3}, "on_each_pair's_order": {"agree": 0, "disagree": 0, "too_close_to_tell": 3}, "mean_difference": -25.0, "mean_absolute_difference_as_percent_of_the_mean_size": null, "mean_absolute_difference_in_changes_between_members_as_percent_of_their_mean_size": 100.0}, "RPBE against rev-vdW-DF2": {"on_each_member's_sign": {"agree": 1, "disagree": 0, "too_close_to_tell": 2}, "on_each_pair's_order": {"agree": 2, "disagree": 0, "too_close_to_tell": 1}, "mean_difference": 0.0, "mean_absolute_difference_as_percent_of_the_mean_size": null, "mean_absolute_difference_in_changes_between_members_as_percent_of_their_mean_size": 0.0}}}]}